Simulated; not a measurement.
{"formula": "CaLaGa3O7", "space_group": "P2_1", "property": "effective masses", "method": {"name": "r²SCAN without spin–orbit coupling or phonons, as the bare bands' conductivity masses, averaged over each edge's carriers at 300 K", "program": "The DFT code and BoltzTraP2 26.3.1", "known_error": "We have no test on bands as narrow as its holes', whose masses depend strongly on the functional, and whose real carriers often hop as small polarons, while in our tests the electrons' masses of 12 semiconductors were 8% off HSE06's."}, "notes": ["A carrier's mass is the harmonic mean over directions.", "The distance to the next band is the least at one k-point, among the states within 0.1 eV of the edge.", "The remaining notes are on the crystal's structure and ground state.", "The gap in r²SCAN is typically 20 to 30% too narrow, by our tests."], "caution": "The crystal's structure or ground state is in some doubt; see the notes after the results.", "structure": {"cell": {"a": 5.274, "b": 7.948, "c": 7.948, "beta": 89.73}, "sites": [["Ca", "2a", 0.0275, 0, 0.4226], ["La", "2a", 0.0006, 0.1817, 0.9047], ["Ga", "2a", 0.463, 0.4862, 0.8848], ["Ga", "2a", 0.4714, 0.1989, 0.598], ["Ga", "2a", 0.495, 0.3421, 0.2401], ["O", "2a", 0.1877, 0.6973, 0.3864], ["O", "2a", 0.1958, 0.9766, 0.1085], ["O", "2a", 0.2769, 0.4154, 0.0751], ["O", "2a", 0.2997, 0.0092, 0.6778], ["O", "2a", 0.2992, 0.6898, 0.866], ["O", "2a", 0.3033, 0.3602, 0.7242], ["O", "2a", 0.309, 0.2285, 0.3968]], "relaxed_in": "r²SCAN", "starting_structure": "a guess, made by putting other elements into another crystal's structure, and relaxing or resizing it with learned potentials"}, "values": {"electron_mass_mₑ": 0.42, "electron_masses_by_direction_mₑ": {"at 15° from the normal to the bc plane": 0.43, "across that direction": 0.42}, "electron_density_of_states_mass_mₑ": 0.41, "effective_density_of_conduction_states_at_300_K_per_cm3": 6.7e+18, "conduction_bottom_at": "Γ", "distance_to_the_next_conduction_band_eV": 1.3, "hole_mass_mₑ": 3.9, "hole_masses_by_direction_mₑ": {"along b": 2.9, "at 14° from c": 3.7, "at 14° from the normal to the bc plane": 6.5}, "hole_density_of_states_mass_mₑ": 4.3, "effective_density_of_valence_states_at_300_K_per_cm3": 2.2e+20, "valence_top_at": "Γ", "distance_to_the_next_valence_band_eV": 0.0}, "ground_state": {"method": "r²SCAN", "program": "dft", "energy_above_hull_meV_per_atom": 0, "magnetic_order": "none"}, "notes_on_the_results": {"notes": ["The remaining notes are on the crystal's structure and ground state.", "Learned potentials relaxed some other structures of this formula and put them higher, and DFT didn't calculate them, so one may still be lower."]}, "run_times": {"this_property": ["r²SCAN single point with band energies, 6 runs (24 atoms, 24 k-points): from 18 s (bands at 53 k-points) to 62 s (bands at 320 k-points) on 16 vCPUs (AMD EPYC), summing to 4.3 min.", "BoltzTraP2, band interpolation and Boltzmann transport (24 atoms, 7 bands, 610 irreducible k-points): 18 s on 4 vCPUs (AMD EPYC).", "Together these used 70 vCPU-minutes."]}}